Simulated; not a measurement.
{"series": "Adsorption of the hydrides of C, N, O and F on fluorinated bixbyite In₂O₃(111), with 3.4 bridging F per nm², beyond DFT", "what_changes": "the element", "about": "These values are gathered from the members' own records, and the series may have further members that aren't given here. A pair of members is compared in the methods that have both. The methods disagree on it if two put it in opposite orders, each by more than any stated margin, and it's otherwise too close to tell if one is within that margin. Signs are counted likewise. A percentage is null where the mean size is within the margin. Agreement between methods doesn't show that they're right.", "quantities": [{"quantity": "adsorption energy, in eV", "methods_and_checks": ["Plane-wave PAW DFT, with one adsorbate in a periodic slab's cell. A learned potential proposed the poses, r²SCAN+rVV10 relaxed the best, and the other functionals took its lowest structure, which they relaxed again on metals and left as it was elsewhere, so another form may be lower in them. Each value is for the lowest structure found in which the adsorbate stays whole, counted from the clean slab and the free adsorbate, and is negative for binding. A member that reacted in every start, or in effect in its lowest structure, is missing. Reactions weren't searched for and no barrier was calculated, so a member with no remark on a lower product may be only metastable too. Members can also differ in their cell, as each one's coverage shows, and unlike surfaces in their slab's thickness and in how fully they're ended. The methods beyond DFT are single points on r²SCAN+rVV10's structures. The RPA takes the whole slab and PBEsol's orbitals, and rSE adds renormalised single excitations. A CCSD(T)-corrected value is RPA+rSE's on the slab, or failing that r²SCAN+rVV10's, plus CCSD(T)'s difference from it on a capped cluster."], "members": [{"member": "NH3", "note": "0.6 per nm²; N bonded to the surface's In at 2.29 Å, hydrogen-bonded; in r²SCAN+rVV10 its class is unchecked against measurements; in RPA+rSE its class is unchecked against measurements", "RPA+rSE": -1.25, "RPA": -1.19, "r²SCAN+rVV10": -1.34, "rev-vdW-DF2": -1.19, "RPBE-D3": -1.05, "HSE06-D3": -1.32, "ωB97M-V": -1.3}, {"member": "H2O", "note": "0.6 per nm²; O bonded to the surface's In at 2.25 Å, hydrogen-bonded; in r²SCAN+rVV10 its class is unchecked against measurements; in RPA+rSE its class is unchecked against measurements", "RPA+rSE": -1.12, "RPA": -1.03, "r²SCAN+rVV10": -1.23, "rev-vdW-DF2": -1.05, "RPBE-D3": -0.88, "HSE06-D3": -1.15, "ωB97M-V": -1.16}, {"member": "HF", "note": "0.6 per nm²; F bonded to the surface's In at 2.11 Å, hydrogen-bonded, with 1 F–H bond much stretched, with 1 In–F bond of the slab opened; the search also met a lower product of a reaction, at -1.22 eV in r²SCAN+rVV10; in r²SCAN+rVV10 its class is unchecked against measurements; its own record has a doubt; in RPA+rSE its class is unchecked against measurements", "RPA+rSE": -0.97, "RPA": -0.95, "r²SCAN+rVV10": -1.16, "rev-vdW-DF2": -0.93, "RPBE-D3": -0.73, "HSE06-D3": -1.09, "ωB97M-V": -1.04}], "agreement": {"margin": 0.05, "all methods": {"on_each_member's_sign": {"agree": 3, "disagree": 0}, "on_each_pair's_order": {"agree": 3, "disagree": 0}}, "RPA against RPA+rSE": {"on_each_member's_sign": {"agree": 3, "disagree": 0}, "on_each_pair's_order": {"agree": 3, "disagree": 0}, "mean_difference": 0.0567, "mean_absolute_difference_as_percent_of_the_mean_size": 5.1, "mean_absolute_difference_in_changes_between_members_as_percent_of_their_mean_size": 25.0}, "r²SCAN+rVV10 against RPA+rSE": {"on_each_member's_sign": {"agree": 3, "disagree": 0}, "on_each_pair's_order": {"agree": 3, "disagree": 0}, "mean_difference": -0.13, "mean_absolute_difference_as_percent_of_the_mean_size": 11.7, "mean_absolute_difference_in_changes_between_members_as_percent_of_their_mean_size": 35.7}, "rev-vdW-DF2 against RPA+rSE": {"on_each_member's_sign": {"agree": 3, "disagree": 0}, "on_each_pair's_order": {"agree": 3, "disagree": 0}, "mean_difference": 0.0567, "mean_absolute_difference_as_percent_of_the_mean_size": 5.1, "mean_absolute_difference_in_changes_between_members_as_percent_of_their_mean_size": 10.7}, "RPBE-D3 against RPA+rSE": {"on_each_member's_sign": {"agree": 3, "disagree": 0}, "on_each_pair's_order": {"agree": 3, "disagree": 0}, "mean_difference": 0.227, "mean_absolute_difference_as_percent_of_the_mean_size": 20.4, "mean_absolute_difference_in_changes_between_members_as_percent_of_their_mean_size": 14.3}, "HSE06-D3 against RPA+rSE": {"on_each_member's_sign": {"agree": 3, "disagree": 0}, "on_each_pair's_order": {"agree": 3, "disagree": 0}, "mean_difference": -0.0733, "mean_absolute_difference_as_percent_of_the_mean_size": 6.6, "mean_absolute_difference_in_changes_between_members_as_percent_of_their_mean_size": 32.1}, "ωB97M-V against RPA+rSE": {"on_each_member's_sign": {"agree": 3, "disagree": 0}, "on_each_pair's_order": {"agree": 3, "disagree": 0}, "mean_difference": -0.0533, "mean_absolute_difference_as_percent_of_the_mean_size": 4.8, "mean_absolute_difference_in_changes_between_members_as_percent_of_their_mean_size": 10.7}}}]}